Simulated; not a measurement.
{"formula": "EuSbBS4", "space_group": "Pnma", "property": "magnetic ground state among collinear orders", "method": {"name": "r²SCAN", "program": "dft", "known_error": "On compounds whose moments are Eu's in our tests, it told rightly whether a magnet has a net moment or is an antiferromagnet in 40 of 65, gave a net moment to 25 of the 51 antiferromagnets, and gave moments to all 6 that have no magnetic order. Its competing phases and elements may have used any of our builds. Put on one zero, their energies agreed within 0.13 meV per atom in nine of ten, but about one magnetic run in fifty ended in another state."}, "notes": ["The moments are spins alone, and a site's is that within a sphere whose radius is about 0.4 of its atom's shortest bond.", "The values with spin–orbit coupling rest on a further run, with no atom moved and the spins started along c. All the others leave it out.", "r²SCAN can make the volume of a compound of divalent Eu 5% too small.", "r²SCAN puts europium's filled 4f states too high, so the real gap may be much wider than r²SCAN's.", "The ground state's two gaps alone don't show whether spin–orbit coupling has inverted the bands.", "With spin–orbit coupling a gap in r²SCAN is usually too narrow, unless the bands are inverted, so it needn't be nearer the real one than the gap without."], "caution": "Some of these results are doubtful; see the notes after them.", "structure": {"cell": {"a": 9.33, "b": 6.182, "c": 11.283}, "sites": [["Eu", "4c", 0.0056, 0.25, 0.166], ["Sb", "4c", 0.1922, 0.25, 0.5494], ["B", "4c", 0.3084, 0.25, 0.9517], ["S", "4c", 0.3157, 0.25, 0.1105], ["S", "4c", 0.444, 0.25, 0.5915], ["S", "8d", 0.1989, 0.0015, 0.3697]], "relaxed_in": "r²SCAN", "starting_structure": "a guess, made by putting other elements into another crystal's structure, and relaxing or resizing it with learned potentials"}, "values": {"magnetic_order": "ferromagnetic", "kind_of_order_is_decided_in_this_method": true, "net_moment_μB_per_formula_unit": 7.0, "magnetisation_T": 0.5, "site_moments_μB": {"Eu": 6.85}, "with_spin_orbit": {"sizes_of_spin_moments_μB": {"Eu": 6.82}, "net_spin_moment_μB_per_formula_unit": 6.98}, "without_it_on_the_same_k_points": {"sizes_of_spin_moments_μB": {"Eu": 6.85}, "net_spin_moment_μB_per_formula_unit": 7.0}, "list_of_orders": [{"order": "parallel spins", "energy_meV_per_magnetic_atom": 0}, {"order": "spins opposed in none of the Eu–Eu pairs at 4.86 Å, half at 5.04 Å and none at 6.18 Å", "energy_meV_per_magnetic_atom": 1.0}, {"order": "spins opposed in half of the Eu–Eu pairs at 4.86 Å, none at 5.04 Å and all at 6.18 Å", "energy_meV_per_magnetic_atom": 1.0}, {"order": "spins opposed in half of the Eu–Eu pairs at 4.86 Å, half at 5.04 Å and none at 6.18 Å", "energy_meV_per_magnetic_atom": 1.1}]}, "ground_state": {"method": "r²SCAN", "program": "dft", "energy_above_hull_meV_per_atom": 4}, "notes_on_the_results": {"notes": ["By their coarse meshes of k-points, the list's energies can be several meV off.", "The pairs that S bridges at over 140° are Eu–S–Eu at 6.18 Å (145°).", "This is the lowest state found from ten collinear starts. The list's distances and energies, per Eu, are from rougher runs with fewer k-points, on the structure relaxed from parallel spins. With the full k-points, and relaxed only where that promised a gain, the best other state lies 1.0 meV per Eu higher. The list leaves out further states, from +1.2 up."]}}